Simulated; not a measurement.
{"formula": "Zr2PTe", "space_group": "P6_3/mmc", "property": "orbital make-up of the electronic states", "method": {"name": "r²SCAN, with Löwdin's projections of the states", "program": "our DFT code", "known_error": "In our tests on 61 crystals, our DFT code and VASP agreed within 0.05 eV on a centre and 1 point on a share nine times in ten, but another choice of orbitals often changes a share by 10 to 60% of itself, and typically moves a centre by 0.1 eV, or by 0.3 for an early metal's d and 0.7 for a metal's p."}, "notes": ["Our DFT code projects the states on free atoms' orbitals, made orthogonal by Löwdin's method, and our own script averages over energy, so counts and shares are approximate.", "A shell's centre is the mean energy of the middle 80% of its filled states, over all its element's atoms, and its marks are the means around their 10% and 90% points. Its count includes its share of the bonds, so a formally empty shell has one too.", "Energies are from the Fermi level, and states are counted down to −17 eV. A shell may have gaps between its marks, so its centre is a mean and needn't be a level. Weight in a distant band can pull a mark far out, and the centre too.", "Densities of states are of both spins, and are converged to about 5%, except beside narrow peaks and in dips. Those at the Fermi level are averaged over about 0.1 eV, so beside a steep edge they take in its tail.", "The rest of the states lies in shells that aren't named, such as most elements' outer s, or in no orbital, as between the atoms. Most metals' empty p shells aren't projected on, so their neighbours' counts and shares take in part of that weight.", "These states are calculated without spin–orbit coupling, which would split Te 5p."], "values": {"filled_shells": {"Zr 4d": {"electrons_per_atom": 3.2, "centre_eV": -3.13, "lower_mark_eV": null, "upper_mark_eV": -0.6}, "P 3p": {"electrons_per_atom": 3.7, "centre_eV": -4.42, "lower_mark_eV": -5.8, "upper_mark_eV": -3.4}, "Te 5s": {"electrons_per_atom": 1.7, "centre_eV": -12.62, "lower_mark_eV": -13.3, "upper_mark_eV": -11.2}, "Te 5p": {"electrons_per_atom": 4.4, "centre_eV": -4.28, "lower_mark_eV": -6.0, "upper_mark_eV": -2.6}}, "states_at_the_fermi_level_per_eV_per_atom": 0.38, "mean_states_per_eV_per_atom_in_ranges_from_the_fermi_level": {"−1.5 to 0 eV": 0.36, "−0.3 to 0 eV": 0.37, "0 to 0.3 eV": 0.4, "0 to 1.5 eV": 0.72}, "shares_at_the_fermi_level_percent": {"Zr 4d": 83, "Te 5p": 7, "P 3p": 3, "Te 5s": 1, "the rest": 6}, "states_at_the_fermi_level_per_eV_per_atom_of_its_element": {"Zr 4d": 0.63, "P 3p": 0.052, "Te 5s": 0.012, "Te 5p": 0.11}}, "structure": {"cell": {"a": 3.901, "c": 13.12}, "sites": [["Zr", "4f", "1/3", "2/3", 0.5964], ["P", "2a", 0, 0, 0], ["Te", "2c", "1/3", "2/3", 0.25]], "relaxed_in": "r²SCAN", "starting_structure": "a guess, made by putting other elements into another crystal's structure, and relaxing or resizing it with learned potentials"}, "ground_state": {"method": "r²SCAN", "program": "our DFT code", "energy_above_hull_meV_per_atom": 0, "magnetic_order": "none"}, "notes_on_the_results": {"notes": ["Part of Zr 4d lies far down, among the s bands, which pull its lower mark down to −7.9 eV, so that isn't given as a value.", "Within 1.5 eV of the Fermi level the density of states, per eV and atom and averaged over about 0.1 eV, is highest (1.31) at the upper end of that range. Within 1.5 eV of the Fermi level it is lowest (0.24) at −0.80 eV."]}, "run_times": {"this_property": ["Our DFT code, r²SCAN single point with density of states (8 atoms, 363 k-points, 1,805-point k-mesh for the density of states): 29 s on 4 vCPUs (AMD EPYC)."]}}